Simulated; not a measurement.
{"material": "amorphous Al₅₀Si₅₀ oxynitride with 27% N", "family": "silicate, aluminate and oxynitride glasses", "design": {"Al": 50, "Mg": 0, "Sr": 0, "La": 0, "Y": 0, "Sc": 0, "Ta": 0, "Ti": 0, "nitrogen": 27}, "nominal_atomic_percent": {"Al": 19.67, "Si": 19.67, "O": 44.28, "N": 16.38}, "method": "One small cell of this glass, which a learned potential quenched from the melt. r²SCAN in the DFT code relaxed the atoms without spin, in a cell whose volume the potential had set, and HSE06 was run on the result. A gap lies between a cell's highest filled and lowest empty levels at Γ, so tail and defect states count. The formation energy is from the elements' crystals and O₂ and N₂ molecules, with no correction. The quench is many orders of magnitude faster than any real melt's, and the glass has no hydrogen or pores, so a deposited film may be denser or lighter. This composition may crystallise, unmix or lose nitrogen when it is really melted.", "check_against_measurements": "None of these values has been checked against measurements.", "atoms_in_the_cell": {"Al": 15, "N": 13, "O": 35, "Si": 16}, "shows_crystalline_order": false, "formation_energy_ev_per_atom": -2.408, "r2scan_gap_ev": 3.563, "hse06_gap_ev": 4.48, "relaxation": {"converged": true, "steps": 6, "energy_change_ev": -0.122, "largest_force_left_ev_per_angstrom": 0.032}, "structure_from_the_learned_potential": {"cubic_cell_side_angstrom": 9.874, "positions_angstrom": {"Al": [[6.102, 6.089, 7.022], [3.01, 9.865, 0.496], [7.264, 3.29, 6.487], [9.155, 6.261, 6.3], [8.66, 8.816, 9.813], [3.341, 6.114, 8.164], [8.85, 8.693, 3.199], [3.478, 5.216, 0.887], [3.999, 4.123, 6.161], [0.785, 3.158, 6.571], [8.981, 3.336, 3.819], [1.086, 8.66, 7.605], [4.62, 1.979, 1.462], [8.398, 5.833, 9.343], [9.421, 2.946, 8.99]], "N": [[5.029, 6.816, 8.24], [2.566, 0.804, 4.529], [5.021, 1.951, 3.355], [6.474, 4.811, 3.029], [3.265, 4.496, 9.043], [1.79, 5.953, 1.147], [9.808, 4.602, 2.743], [4.659, 3.898, 1.609], [8.717, 6.4, 4.551], [6.146, 6.617, 5.242], [3.14, 5.699, 6.444], [4.877, 6.494, 1.098], [6.853, 8.438, 9.809]], "O": [[0.776, 1.382, 2.475], [9.568, 9.233, 8.408], [1.586, 6.211, 4.209], [7.953, 6.037, 7.59], [2.669, 2.77, 6.376], [6.448, 9.03, 6.106], [6.899, 1.75, 5.895], [0.325, 2.406, 4.928], [1.979, 7.319, 8.659], [9.003, 1.841, 0.291], [7.065, 5.172, 0.308], [1.191, 2.757, 8.347], [7.171, 8.528, 3.546], [1.67, 3.327, 0.947], [9.802, 9.659, 4.328], [8.242, 2.117, 2.853], [4.715, 9.052, 4.167], [3.605, 0.439, 2.048], [0.748, 7.334, 6.419], [9.583, 4.561, 9.769], [5.997, 1.223, 0.762], [2.054, 0.15, 7.124], [7.842, 4.132, 5.031], [8.793, 9.602, 1.592], [5.769, 4.269, 6.823], [4.197, 4.208, 4.467], [9.47, 7.157, 9.868], [4.484, 0.939, 6.458], [4.48, 9.077, 9.671], [6.334, 0.718, 8.201], [8.804, 3.158, 7.379], [0.561, 4.923, 6.292], [1.65, 8.84, 0.706], [9.848, 7.437, 2.498], [3.292, 1.702, 9.775]], "Si": [[5.113, 3.63, 3.319], [1.26, 7.321, 0.33], [5.931, 5.181, 1.445], [0.13, 6.157, 3.443], [7.192, 5.617, 4.347], [2.46, 3.092, 9.379], [6.085, 8.276, 4.693], [5.39, 7.51, 9.702], [9.131, 1.331, 1.788], [5.999, 0.035, 9.602], [0.922, 1.012, 4.071], [0.735, 4.622, 1.262], [6.066, 0.618, 6.622], [4.052, 0.585, 3.625], [2.925, 1.104, 6.177], [1.729, 6.07, 5.79]]}}, "structure_relaxed_by_dft": {"cubic_cell_side_angstrom": 9.874, "positions_angstrom": {"Al": [[6.066, 6.113, 7.015], [3.015, 9.868, 0.511], [7.243, 3.313, 6.486], [9.147, 6.273, 6.29], [8.661, 8.817, 9.817], [3.343, 6.111, 8.179], [8.845, 8.634, 3.228], [3.488, 5.209, 0.901], [3.997, 4.125, 6.174], [0.759, 3.155, 6.565], [8.946, 3.319, 3.814], [1.091, 8.655, 7.641], [4.669, 1.983, 1.487], [8.399, 5.835, 9.343], [9.404, 2.917, 8.995]], "N": [[5.018, 6.851, 8.244], [2.566, 0.812, 4.52], [5.051, 1.951, 3.349], [6.489, 4.832, 3.037], [3.269, 4.487, 9.054], [1.781, 5.919, 1.157], [9.796, 4.59, 2.748], [4.667, 3.907, 1.632], [8.738, 6.45, 4.523], [6.152, 6.62, 5.246], [3.163, 5.716, 6.453], [4.849, 6.507, 1.099], [6.856, 8.46, 9.772]], "O": [[0.748, 1.383, 2.481], [9.566, 9.264, 8.416], [1.601, 6.217, 4.206], [7.957, 6.055, 7.591], [2.665, 2.758, 6.391], [6.485, 9.054, 6.058], [6.894, 1.78, 5.868], [0.303, 2.384, 4.932], [1.992, 7.317, 8.695], [8.992, 1.8, 0.293], [7.066, 5.247, 0.34], [1.169, 2.734, 8.337], [7.151, 8.455, 3.495], [1.644, 3.297, 0.938], [9.8, 9.637, 4.325], [8.206, 2.102, 2.849], [4.718, 9.043, 4.159], [3.629, 0.464, 2.047], [0.757, 7.328, 6.44], [9.561, 4.537, 9.766], [6.018, 1.236, 0.732], [2.074, 0.132, 7.132], [7.846, 4.163, 5.043], [8.784, 9.576, 1.615], [5.758, 4.275, 6.858], [4.219, 4.198, 4.49], [9.473, 7.159, 9.866], [4.497, 0.938, 6.381], [4.486, 9.087, 9.674], [6.323, 0.739, 8.165], [8.779, 3.149, 7.389], [0.556, 4.922, 6.267], [1.66, 8.838, 0.73], [0.01, 7.428, 2.468], [3.285, 1.699, 9.76]], "Si": [[5.132, 3.633, 3.336], [1.257, 7.313, 0.379], [5.919, 5.212, 1.467], [0.158, 6.153, 3.429], [7.215, 5.644, 4.346], [2.45, 3.081, 9.371], [6.09, 8.269, 4.678], [5.389, 7.529, 9.711], [9.108, 1.3, 1.8], [5.995, 0.047, 9.573], [0.921, 0.992, 4.059], [0.721, 4.593, 1.264], [6.078, 0.633, 6.582], [4.073, 0.586, 3.631], [2.927, 1.098, 6.169], [1.742, 6.073, 5.792]]}}, "run_times": ["a learned potential's quench at 7 K/ps in LAMMPS, 4 melts to a run, 4 runs (399 atoms): 4,058 to 4,537 s each on 4 vCPUs (AMD EPYC).", "a learned potential's quench of 6 small cells in LAMMPS (79 atoms): 208 s on 4 vCPUs (AMD EPYC).", "r²SCAN relaxation, 6 runs (79 to 81 atoms): 18 to 45 s each on 16 vCPUs (Intel Xeon).", "r²SCAN single point, 6 runs (79 to 81 atoms): 7 to 14 s each on 16 vCPUs (Intel Xeon).", "HSE06 single point, 6 runs (79 to 81 atoms): 21 to 33 s each on 16 vCPUs (Intel Xeon)."]}